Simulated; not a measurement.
{"material": "Cmcm ZrSi₂(021) on Pbca ZnSb(100)", "family": "metals on semiconductors and insulators", "design": {"substrate": "ZnSb", "film": "ZrSi2", "fit": 1}, "method": "One abrupt interface between two stoichiometric slabs in vacuum, at 0 K, with the film strained to the substrate. Indices are on the axes of each space group's standard setting. Each crystal was relaxed beforehand in r²SCAN+rVV10 in VASP. The learned potential PET-MAD ranked its faces and endings, and with D3 chose the arrangement, and but for magnetic metals and some other magnets set the film's thinning and inner displacements and each slab's far face, which DFT holds as they are. r²SCAN+rVV10 in our DFT code (PAW, 480 eV, dipole correction) relaxed up to 6 Å on each side of the interface, and the same atoms of each slab alone, for up to three pairs of endings. The values are those of the pair with the highest work of separation less the cost of its two cuts, which is the potential's. Band edges are those of the unstrained bulk crystals in HSE06, plus any spin–orbit shift, lined up by the atoms' potentials in each slab's middle, and followed to the interface along any field there. The spin–orbit shifts of ZnSb are from r²SCAN in VASP.", "check_against_measurements": {"summary": "The barriers were compared with published measurements on 249 pairs, whatever face was measured and with a pair's two barriers related by its measured gap, and were 0.45 eV off for electrons and 0.53 for holes (root mean square), with the largest misses on wide gaps. Their differences between two substrates under one metal beat predicting none, though for electrons only narrowly without the gaps of over 5 eV, but those between two metals on one substrate didn't: they were 0.44 eV off against 0.38, though 70% of those measured at 0.2 eV or more had the right sign. The works were compared with those of 62 pairs, mostly from liquid drops on ceramics or glass and then raised by 28% (the median by which the solid metals' calculated surface energies exceed their liquids' measured surface tensions), and were 0.76 J/m² too high on average, most of all on nitrides, SiC and diamond, and their differences were worse than predicting none (1.04 against 0.54 J/m²). The dipole is unchecked. Where two metals' barriers were calculated to differ by 0.65 eV or more, the measured difference was typically a third of that, so a ranking of metals is the calculation's, and may not hold in real contacts. The 25 electron barriers that were calculated at 0.6 eV or less, with 1.5 eV or more for holes, were 0.5 eV too low on average. About a fifth of the library was added after this comparison: most of its magnets, ordered alloys and semimetals, every crystal of over 24 atoms, and those with Pr, Nd or a noble gas. Eleven electron barriers with those metals, seven of them Cr's, were then 0.77 eV off, or 0.43 without Cr on BN, which was 2.2 eV too low. Three more were stopped unfinished.", "properties": {"electron barrier": {"bar": "missed, with an error in a change of substrate of 0.63 eV, against a bar of 0.40 and 1.31 for predicting no change", "least_change_taken_as_resolved": "0.65 eV"}, "hole barrier": {"bar": "missed, with an error in a change of substrate of 0.80 eV, against a bar of 0.40 and 1.71 for predicting no change", "least_change_taken_as_resolved": "0.8 eV"}}, "failed": {"a barrier's change between two metals on one substrate": "an error of 0.44 eV, against a bar of 0.40 and 0.38 for predicting no change", "work of separation": "an error in a change of 1.04 J/m², against a bar of 0.45 and 0.54 for predicting no change"}}, "known_limit": "Against measurements of liquid metals on crystals with a gap, this method's works of separation did worse than predicting no change. They are those of ideal, clean faces, and can be many times the measured ones, above all on diamond, SiC and nitrides.", "warnings": ["Nothing tests how far the two crystals would react in time, or whether this interface could be grown. Other faces, endings or oxygen contents can give very different values."], "caution": "Some of these results are doubtful; see the notes after them.", "substrate": {"formula": "ZnSb", "space_group": "Pbca", "lattice_lengths_A": [6.194, 7.691, 8.097], "face": "(100)", "cells_in_the_ending": 1, "outer_planes_before_relaxing": "Sb₂, Zn₂ at 0.6 Å, Zn₂ at 1.1 Å, Sb₂ at 1.8 Å", "on_the_relaxed_bare_face": "each element's outermost atom lies at a depth of 0.0 Å for Sb and 1.3 Å for Zn", "hse06_gap_eV": 0.57, "r2scan_rvv10_gap_without_spin_orbit_coupling_eV": 0.43, "spin_orbit_coupling_included": true, "bare_ionisation_energy_eV": 4.74, "bare_electron_affinity_eV": 4.17}, "film": {"formula": "ZrSi2", "space_group": "Cmcm", "lattice_lengths_A": [3.682, 14.811, 3.664], "face": "(021)", "cells_in_the_ending": 1, "outer_planes_before_relaxing": "Si, Si at 0.3 Å, Zr₂ at 1.2 Å, Si at 2.0 Å", "on_the_relaxed_bare_face": "each element's outermost atom lies at a depth of 0.0 Å for Si and 1.0 Å for Zr", "note": "The lattice lengths are the unstrained crystal's, and the bare levels the strained film's.", "bare_work_function_eV": 4.89}, "fit": "4 cells of ZrSi₂(021) on 2 of ZnSb(100), with [100] along [010], in 124.6 Å² and 224 atoms; the film is strained by +4.5% and −2.0% in the plane and −0.9% along its normal", "values": {"electron_barrier_eV": 0.54, "hole_barrier_eV": 0.03, "work_of_separation_J_per_m2": 1.12, "shortest_distance_across_A": 2.39, "interface_dipole_eV": 0.18}, "standard_errors": {"electron_barrier_eV": 0.2, "hole_barrier_eV": 0.2, "interface_dipole_eV": 0.2}, "definitions": {"electron_barrier_eV": "The substrate's conduction edge less the Fermi level.", "hole_barrier_eV": "The Fermi level less the substrate's valence edge.", "work_of_separation_J_per_m2": "The energy to part the interface into two relaxed slabs, with the film still strained.", "shortest_distance_across_A": "The shortest distance between an atom of the substrate and one of the film.", "interface_dipole_eV": "How far joining raises the film's levels against the substrate's, from where a common vacuum level puts them.", "standard_errors": "Rough allowances for tied endings, a field in a slab, charge in r²SCAN's bands or a semimetal's gap on the k-mesh. They aren't statistical, and leave out the method's own error."}, "search": ["the learned potential PET-MAD, with D3's dispersion, relaxed 32 placings, and has a work of separation of 1.31 J/m² for this one", "ZnSb ends, before relaxing and in one cell of its face, in Sb₂, Zn₂ at 0.6 Å, Zn₂ at 1.1 Å, Sb₂ at 1.8 Å", "ZrSi₂ ends, before relaxing and in one cell of its face, in Si, Si at 0.3 Å, Zr₂ at 1.2 Å, Si at 2.0 Å"], "other_endings": [], "bonding": "shortest distance across 2.39 Å (Si–Zn, the film's atom first); contacts within 1.17 times their covalent radii and 0.7 Å of both atoms' shortest: Si–Zn 6.4 per nm² at 2.39–2.66 Å, Si–Sb 3.2 per nm² at 2.53–2.81 Å, Zr–Zn 2.4 per nm² at 2.93–3.22 Å, Zr–Sb 2.4 per nm² at 2.96–3.13 Å", "structure": {"cell_A": [[7.692, 0.0, 0.0], [0.0, 16.194, 0.0], [0.0, 0.0, 50.4]], "symbols": "Sb Sb Zn Zn Zn Zn Sb Sb Sb Sb Zn Zn Zn Zn Sb Sb Sb Sb Zn Zn Zn Zn Sb Sb Sb Sb Zn Zn Zn Zn Sb Sb Sb Sb Zn Zn Zn Zn Sb Sb Sb Sb Zn Zn Zn Zn Sb Sb Sb Sb Zn Zn Zn Zn Sb Sb Sb Sb Zn Zn Zn Zn Sb Sb Sb Sb Zn Zn Zn Zn Sb Sb Sb Sb Zn Zn Zn Zn Sb Sb Sb Sb Zn Zn Zn Zn Sb Sb Sb Sb Zn Zn Zn Zn Sb Sb Sb Sb Zn Zn Zn Zn Sb Sb Sb Sb Zn Zn Zn Zn Sb Sb Sb Sb Zn Zn Zn Zn Sb Sb Sb Sb Zn Zn Zn Zn Sb Sb Si Si Zr Zr Si Si Si Si Zr Zr Si Si Si Si Zr Zr Si Si Si Si Zr Zr Si Si Si Si Zr Zr Si Si Si Si Zr Zr Si Si Si Si Zr Zr Si Si Si Si Zr Zr Si Si Si Si Zr Zr Si Si Si Si Zr Zr Si Si Si Si Zr Zr Si Si Si Si Zr Zr Si Si Si Si Zr Zr Si Si Si Si Zr Zr Si Si Si Si Zr Zr Si Si Si Si Zr Zr Si Si", "substrate_atoms": 128, "positions_from_the_learned_potential_A": [[4.52, 4.88, 6.68], [7.01, 0.85, 6.69], [0.89, 2.4, 8.01], [2.95, 6.44, 8.0], [6.51, 5.24, 8.34], [5.02, 1.19, 8.35], [3.3, 3.21, 8.64], [0.54, 7.26, 8.64], [4.5, 7.26, 10.08], [7.04, 3.21, 10.07], [0.8, 1.01, 10.74], [3.04, 5.05, 10.74], [6.89, 7.06, 11.19], [4.65, 3.01, 11.19], [3.21, 0.89, 11.85], [0.64, 4.93, 11.85], [4.49, 4.93, 13.18], [7.05, 0.89, 13.18], [0.81, 3.02, 13.82], [3.04, 7.07, 13.82], [6.88, 5.07, 14.3], [4.65, 1.02, 14.3], [3.21, 3.16, 14.94], [0.64, 7.21, 14.94], [4.49, 7.21, 16.28], [7.05, 3.16, 16.28], [0.81, 1.02, 16.92], [3.04, 5.07, 16.92], [6.88, 7.07, 17.4], [4.65, 3.02, 17.4], [3.21, 0.89, 18.04], [0.64, 4.93, 18.04], [4.49, 4.93, 19.38], [7.05, 0.89, 19.38], [0.81, 3.02, 20.02], [3.04, 7.07, 20.02], [6.88, 5.07, 20.5], [4.65, 1.02, 20.5], [3.21, 3.16, 21.14], [0.64, 7.21, 21.14], [4.49, 7.21, 22.47], [7.05, 3.16, 22.47], [0.81, 1.02, 23.11], [3.04, 5.07, 23.11], [6.88, 7.07, 23.6], [4.65, 3.02, 23.6], [3.21, 0.89, 24.24], [0.64, 4.93, 24.24], [4.47, 4.95, 25.57], [7.04, 0.91, 25.52], [0.82, 3.04, 26.23], [3.01, 7.09, 26.19], [6.88, 5.15, 26.66], [4.64, 1.17, 26.6], [3.21, 3.23, 27.41], [0.69, 7.22, 27.42], [4.61, 7.21, 28.51], [6.96, 3.08, 28.53], [0.23, 0.86, 29.62], [3.39, 5.47, 30.15], [6.66, 7.27, 30.22], [4.69, 3.27, 29.75], [2.91, 1.2, 30.16], [0.61, 5.05, 30.11], [4.52, 12.98, 6.68], [7.01, 8.95, 6.69], [0.89, 10.5, 8.01], [2.95, 14.54, 8.0], [6.51, 13.33, 8.34], [5.02, 9.29, 8.35], [3.3, 11.3, 8.64], [0.54, 15.36, 8.64], [4.5, 15.35, 10.08], [7.04, 11.31, 10.07], [0.8, 9.1, 10.74], [3.04, 13.15, 10.74], [6.89, 15.15, 11.19], [4.65, 11.1, 11.19], [3.21, 8.98, 11.85], [0.64, 13.03, 11.85], [4.49, 13.03, 13.18], [7.05, 8.98, 13.18], [0.81, 11.12, 13.82], [3.04, 15.17, 13.82], [6.88, 13.17, 14.3], [4.65, 9.12, 14.3], [3.21, 11.26, 14.94], [0.64, 15.31, 14.94], [4.49, 15.31, 16.28], [7.05, 11.26, 16.28], [0.81, 9.12, 16.92], [3.04, 13.17, 16.92], [6.88, 15.17, 17.4], [4.65, 11.12, 17.4], [3.21, 8.98, 18.04], [0.64, 13.03, 18.04], [4.49, 13.03, 19.38], [7.05, 8.98, 19.38], [0.81, 11.12, 20.02], [3.04, 15.17, 20.02], [6.88, 13.17, 20.5], [4.65, 9.12, 20.5], [3.21, 11.26, 21.14], [0.64, 15.31, 21.14], [4.49, 15.31, 22.47], [7.05, 11.26, 22.47], [0.81, 9.12, 23.11], [3.04, 13.17, 23.11], [6.88, 15.17, 23.6], [4.65, 11.12, 23.6], [3.21, 8.98, 24.24], [0.64, 13.03, 24.24], [4.5, 13.07, 25.53], [7.16, 8.97, 25.58], [0.84, 11.17, 26.26], [2.98, 15.17, 26.12], [6.89, 13.21, 26.67], [4.73, 9.27, 26.53], [3.25, 11.3, 27.35], [0.61, 15.39, 27.34], [4.25, 15.4, 28.48], [7.06, 11.19, 28.69], [0.78, 9.04, 29.5], [3.44, 13.05, 29.43], [6.6, 14.71, 29.36], [5.08, 11.5, 30.57], [3.45, 9.46, 29.87], [0.91, 13.06, 30.17], [4.75, 2.71, 43.72], [4.75, 6.46, 43.21], [2.83, 1.01, 42.67], [2.83, 4.45, 42.48], [2.83, 7.19, 41.81], [4.75, 2.51, 41.4], [4.75, 4.73, 40.52], [2.83, 16.14, 40.07], [2.83, 2.63, 39.42], [2.83, 6.15, 39.15], [4.75, 0.75, 38.5], [4.75, 4.09, 38.15], [4.75, 6.28, 37.22], [2.83, 1.52, 36.87], [2.82, 4.22, 36.18], [4.76, 15.83, 35.93], [4.74, 2.32, 35.28], [4.75, 5.68, 34.88], [2.86, 15.99, 34.0], [2.91, 3.15, 33.56], [2.79, 5.91, 33.0], [4.72, 1.25, 32.69], [4.69, 4.05, 32.05], [4.61, 7.46, 31.63], [2.83, 10.81, 43.72], [2.83, 14.56, 43.21], [0.91, 9.11, 42.67], [0.9, 12.55, 42.48], [0.91, 15.28, 41.81], [2.83, 10.61, 41.4], [2.83, 12.83, 40.52], [0.9, 8.04, 40.07], [0.91, 10.73, 39.42], [0.9, 14.25, 39.15], [2.83, 8.85, 38.5], [2.83, 12.19, 38.15], [2.83, 14.38, 37.22], [0.9, 9.62, 36.87], [0.91, 12.32, 36.19], [2.83, 7.74, 35.93], [2.84, 10.44, 35.31], [2.85, 13.77, 34.87], [0.87, 7.93, 34.0], [0.91, 11.19, 33.63], [0.87, 13.95, 32.99], [2.84, 9.36, 32.76], [2.83, 12.04, 32.06], [2.87, 15.35, 31.71], [0.91, 2.71, 43.72], [0.91, 6.46, 43.21], [6.68, 1.01, 42.67], [6.67, 4.45, 42.48], [6.68, 7.19, 41.81], [0.91, 2.51, 41.4], [0.9, 4.73, 40.52], [6.67, 16.14, 40.07], [6.67, 2.63, 39.42], [6.67, 6.15, 39.15], [0.9, 0.75, 38.5], [0.91, 4.09, 38.15], [0.91, 6.28, 37.22], [6.67, 1.52, 36.87], [6.66, 4.22, 36.18], [0.9, 15.83, 35.92], [0.88, 2.33, 35.26], [0.88, 5.7, 34.9], [6.67, 15.99, 33.92], [6.65, 3.11, 33.57], [6.71, 5.86, 32.94], [0.97, 1.18, 32.7], [0.9, 3.86, 32.34], [0.97, 7.63, 31.66], [6.68, 10.81, 43.72], [6.67, 14.56, 43.21], [4.75, 9.11, 42.67], [4.75, 12.55, 42.48], [4.75, 15.28, 41.81], [6.67, 10.61, 41.4], [6.67, 12.83, 40.52], [4.75, 8.04, 40.07], [4.75, 10.73, 39.42], [4.75, 14.25, 39.15], [6.67, 8.85, 38.5], [6.67, 12.19, 38.15], [6.67, 14.38, 37.22], [4.75, 9.62, 36.87], [4.76, 12.33, 36.2], [6.66, 7.74, 35.94], [6.69, 10.43, 35.27], [6.66, 13.8, 34.9], [4.76, 7.88, 33.98], [4.75, 11.19, 33.65], [4.8, 13.89, 32.88], [6.64, 9.32, 32.69], [6.74, 12.0, 32.24], [6.69, 15.79, 31.54]], "relaxed_positions_A": [[4.52, 4.88, 6.68], [7.01, 0.85, 6.69], [0.89, 2.4, 8.01], [2.95, 6.44, 8.0], [6.51, 5.24, 8.34], [5.02, 1.19, 8.35], [3.3, 3.21, 8.64], [0.54, 7.26, 8.64], [4.5, 7.26, 10.08], [7.04, 3.21, 10.07], [0.8, 1.01, 10.74], [3.04, 5.05, 10.74], [6.89, 7.06, 11.19], [4.65, 3.01, 11.19], [3.21, 0.89, 11.85], [0.64, 4.93, 11.85], [4.49, 4.93, 13.18], [7.05, 0.89, 13.18], [0.81, 3.02, 13.82], [3.04, 7.07, 13.82], [6.88, 5.07, 14.3], [4.65, 1.02, 14.3], [3.21, 3.16, 14.94], [0.64, 7.21, 14.94], [4.49, 7.21, 16.28], [7.05, 3.16, 16.28], [0.81, 1.02, 16.92], [3.04, 5.07, 16.92], [6.88, 7.07, 17.4], [4.65, 3.02, 17.4], [3.21, 0.89, 18.04], [0.64, 4.93, 18.04], [4.49, 4.93, 19.38], [7.05, 0.89, 19.38], [0.81, 3.02, 20.02], [3.04, 7.07, 20.02], [6.88, 5.07, 20.5], [4.65, 1.02, 20.5], [3.21, 3.16, 21.14], [0.64, 7.21, 21.14], [4.49, 7.21, 22.47], [7.05, 3.16, 22.47], [0.81, 1.02, 23.11], [3.04, 5.07, 23.11], [6.88, 7.07, 23.6], [4.65, 3.02, 23.6], [3.21, 0.89, 24.24], [0.64, 4.93, 24.24], [4.48, 4.94, 25.6], [7.04, 0.89, 25.53], [0.78, 3.04, 26.25], [3.05, 7.09, 26.17], [6.9, 5.14, 26.7], [4.63, 1.17, 26.59], [3.18, 3.21, 27.4], [0.75, 7.23, 27.43], [4.65, 7.15, 28.51], [6.9, 3.01, 28.54], [0.25, 0.85, 29.62], [3.32, 5.52, 30.2], [6.64, 7.21, 30.26], [4.61, 3.3, 29.77], [2.89, 1.15, 30.18], [0.56, 4.97, 30.08], [4.52, 12.98, 6.68], [7.01, 8.95, 6.69], [0.89, 10.5, 8.01], [2.95, 14.54, 8.0], [6.51, 13.33, 8.34], [5.02, 9.29, 8.35], [3.3, 11.3, 8.64], [0.54, 15.36, 8.64], [4.5, 15.35, 10.08], [7.04, 11.31, 10.07], [0.8, 9.1, 10.74], [3.04, 13.15, 10.74], [6.89, 15.15, 11.19], [4.65, 11.1, 11.19], [3.21, 8.98, 11.85], [0.64, 13.03, 11.85], [4.49, 13.03, 13.18], [7.05, 8.98, 13.18], [0.81, 11.12, 13.82], [3.04, 15.17, 13.82], [6.88, 13.17, 14.3], [4.65, 9.12, 14.3], [3.21, 11.26, 14.94], [0.64, 15.31, 14.94], [4.49, 15.31, 16.28], [7.05, 11.26, 16.28], [0.81, 9.12, 16.92], [3.04, 13.17, 16.92], [6.88, 15.17, 17.4], [4.65, 11.12, 17.4], [3.21, 8.98, 18.04], [0.64, 13.03, 18.04], [4.49, 13.03, 19.38], [7.05, 8.98, 19.38], [0.81, 11.12, 20.02], [3.04, 15.17, 20.02], [6.88, 13.17, 20.5], [4.65, 9.12, 20.5], [3.21, 11.26, 21.14], [0.64, 15.31, 21.14], [4.49, 15.31, 22.47], [7.05, 11.26, 22.47], [0.81, 9.12, 23.11], [3.04, 13.17, 23.11], [6.88, 15.17, 23.6], [4.65, 11.12, 23.6], [3.21, 8.98, 24.24], [0.64, 13.03, 24.24], [4.54, 13.07, 25.54], [7.17, 8.97, 25.61], [0.88, 11.16, 26.23], [3.02, 15.17, 26.14], [6.93, 13.17, 26.69], [4.74, 9.2, 26.56], [3.29, 11.27, 27.29], [0.62, 15.36, 27.35], [4.28, 15.43, 28.49], [7.28, 11.16, 28.7], [0.94, 9.0, 29.62], [3.55, 13.02, 29.36], [6.62, 14.73, 29.41], [5.28, 11.52, 30.41], [3.68, 9.46, 29.99], [1.05, 13.09, 30.17], [4.71, 2.73, 43.77], [4.71, 6.48, 43.26], [2.78, 1.03, 42.72], [2.78, 4.47, 42.53], [2.78, 7.21, 41.86], [4.71, 2.53, 41.45], [4.7, 4.75, 40.57], [2.78, 16.16, 40.12], [2.78, 2.65, 39.47], [2.78, 6.17, 39.2], [4.7, 0.78, 38.55], [4.71, 4.11, 38.2], [4.7, 6.3, 37.27], [2.78, 1.54, 36.92], [2.78, 4.26, 36.22], [4.71, 15.84, 35.96], [4.69, 2.35, 35.3], [4.71, 5.71, 34.92], [2.81, 16.01, 34.02], [2.86, 3.17, 33.56], [2.74, 5.91, 33.05], [4.7, 1.25, 32.73], [4.67, 4.04, 32.07], [4.54, 7.4, 31.63], [2.78, 10.83, 43.77], [2.78, 14.58, 43.26], [0.86, 9.13, 42.72], [0.86, 12.57, 42.53], [0.86, 15.3, 41.86], [2.78, 10.63, 41.45], [2.78, 12.85, 40.57], [0.86, 8.06, 40.12], [0.86, 10.75, 39.47], [0.86, 14.27, 39.2], [2.78, 8.87, 38.55], [2.78, 12.21, 38.2], [2.78, 14.4, 37.27], [0.86, 9.64, 36.92], [0.86, 12.36, 36.24], [2.78, 7.77, 35.96], [2.79, 10.48, 35.31], [2.8, 13.78, 34.91], [0.82, 7.95, 34.05], [0.88, 11.23, 33.64], [0.82, 13.95, 33.02], [2.75, 9.34, 32.8], [2.81, 12.0, 32.07], [2.8, 15.31, 31.74], [0.86, 2.73, 43.77], [0.86, 6.48, 43.26], [6.63, 1.03, 42.72], [6.63, 4.47, 42.53], [6.63, 7.21, 41.86], [0.86, 2.53, 41.45], [0.86, 4.75, 40.57], [6.63, 16.16, 40.12], [6.63, 2.65, 39.47], [6.63, 6.17, 39.2], [0.86, 0.78, 38.55], [0.86, 4.11, 38.2], [0.86, 6.3, 37.27], [6.63, 1.54, 36.92], [6.62, 4.26, 36.23], [0.86, 15.85, 35.96], [0.84, 2.36, 35.29], [0.83, 5.71, 34.94], [6.63, 16.0, 33.97], [6.6, 3.13, 33.6], [6.67, 5.88, 32.97], [0.89, 1.19, 32.75], [0.85, 3.86, 32.34], [0.94, 7.53, 31.71], [6.63, 10.83, 43.77], [6.63, 14.58, 43.26], [4.71, 9.13, 42.72], [4.7, 12.57, 42.53], [4.71, 15.3, 41.86], [6.63, 10.63, 41.45], [6.63, 12.85, 40.57], [4.7, 8.06, 40.12], [4.7, 10.75, 39.47], [4.7, 14.27, 39.2], [6.63, 8.87, 38.55], [6.63, 12.21, 38.2], [6.63, 14.4, 37.27], [4.7, 9.64, 36.92], [4.71, 12.36, 36.24], [6.61, 7.76, 35.97], [6.64, 10.47, 35.28], [6.63, 13.81, 34.94], [4.71, 7.91, 33.99], [4.72, 11.21, 33.68], [4.77, 13.91, 32.91], [6.61, 9.32, 32.72], [6.69, 12.0, 32.28], [6.64, 15.79, 31.58]], "largest_force_eV_per_A": 0.05}, "notes_on_the_results": {"warnings": ["The Fermi level has reached r²SCAN's own valence band, whose carriers hold it back, so the barriers are less sure. The edges are read just behind the relaxed atoms.", "The comparison with measurements had no search of the whole zone, and took every spin–orbit shift from r²SCAN, so it doesn't test how the edges of ZnSb are found here."]}, "run_times": ["structure search with the learned potential PET-MAD and D3 (224 atoms): 428 s on 16 vCPUs (AMD EPYC).", "r²SCAN+rVV10 potentials and edges of a bulk crystal in our DFT code (16 atoms): 7 s on 16 vCPUs (AMD EPYC).", "HSE06 band edges of a bulk crystal in our DFT code (16 atoms): 23 s on 16 vCPUs (AMD EPYC).", "r²SCAN+rVV10 relaxation of a slab in our DFT code, 3 runs (96 to 224 atoms): 146 to 964 s each on 16 vCPUs (AMD EPYC, Intel Xeon).", "r²SCAN+rVV10 single point of a slab in our DFT code, 3 runs (96 to 224 atoms): 76 to 435 s each on 16 vCPUs (AMD EPYC, Intel Xeon).", "HSE06 band edges of ZnSb, at listed points and over the zone, in our DFT code (16 atoms): 21 s on 16 vCPUs (AMD EPYC)."]}